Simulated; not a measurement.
{"property": "cleavage with guests", "host": "Co", "host_structure": "hcp", "plane": "(0 0 0 1)", "guest": "Re on Co sites", "coverage": "4.78 per nm², which is 1 in 4 of the plane's own cells", "series": ["The cleavage of hcp Co on (0 0 0 1), with guests on Co sites, 1 in 4 cells", "The cleavage of hcp Co on (0 0 0 1), with Re on Co sites"], "definition": "The guests lie in an ordered sheet at the cut. The work of separation is the energy to part the crystal at a cut, per unit area, and so is the sum of the two new faces' energies. The rigid one moves the two sides apart with no atom relaxed, and the traction is its slope with the opening. The relaxed work's change for each guest is the guest's energy on the new face less that in the crystal, which is the segregation energy in Rice and Wang's theory of embrittlement. A negative one weakens the crystal. The number of guests is fixed, as in a fast fracture, and every cell is neutral. The relaxed work takes them from their lowest form in the crystal to their lowest on a face, and the rigid one parts the crystal as it has relaxed around them. The rigid values are those of one cut. The cut one layer further along, or one that leaves the guests on the other half, can be weaker. Other defects of the same atoms in the crystal, such as an interstitial guest beside a vacancy, weren't searched, and may be lower. The z axis is the plane's normal, so a slab's upper face is (0 0 0 1).", "method": "PBEsol in VASP 6.6.1 (a patched build), on 32 sites that are 15.9 Å thick, in a cell of 4.91 × 4.91 Å at 60°, with about 12.5 Å of vacuum once they're apart. The learned potential PET-OMat ranked the plane's cuts, of which PBEsol's lowest was taken, and searched the clean faces for a reconstruction in this cell. It then relaxed the guest from the faces' outermost Co sites, and from each sort of Co site in the crystal, in 22 relaxations. PBEsol relaxed the lowest forms, and every value and structure here is DFT's. In the crystal the plane's lattice and the cell's lean were held, and its height relaxed on the coarser mesh, so the traction at no opening isn't quite zero. The guest was given no moment of its own in its relaxations. Proposed forms in which a layer peels off, or a whole dense plane of a clean face slides onto other sites, were left out, since in a metastable crystal they begin another phase. The slab's middle, with 8 of its atoms, was held as in the crystal. The rest was relaxed on 36 k-points, and the energy is on 81 k-points, with Methfessel–Paxton smearing of 0.16 eV and, where its faces differ, a dipole correction. A relaxation had that only if the slab has a gap and its two vacuum levels differ by over 1 eV. The closed cell has the same points in the plane, and its cut was opened by lengthening its third vector, with fewer points along that as it opens, which can move the curve's tail by up to 3% of the work. All values are from plane waves to 600 eV and the PAW datasets Co_sv_GW and Re_sv_GW (but Re_pv in PBEsol). Stresses were corrected for the basis's Pulay stress. The runs had collinear spin, from a ferromagnetic start. r²SCAN, RPBE and r²SCAN+rVV10 repeated the key energies, and the traction at PBEsol's peak, as single points on its structures, strained to their own lattices, but for r²SCAN+rVV10, which is on r²SCAN's. The other functionals had the starting moments of PBEsol's magnetic states, and tried no others. Bader's charges are from critic2. Neighbours are listed out to 2.98 Å, or to 1.22 times the nearest one's distance if that is more, and gaps are those on the k-mesh. There is no spin–orbit coupling, zero-point motion or temperature.", "known_errors": "On the cases calculated so far, the main method missed its check against published measurements, most of them taken from abstracts or at second hand: against solutes' measured enthalpies of segregation to elements' surfaces, the sign was right in 63 of 69. The size was off by 85% (0.33 eV) at the median of 30, and typically 1.7 times the measured one, and the order was right in 87% of the pairs whose measurements differ by over 30%. In a few tests, a finer k-mesh, a thicker slab or single points in a second code, our DFT code, moved a guest's change in the relaxed work by about 0.01 eV, or under 1% of its cell's work. A harder search of 9 random cases moved none by over 0.01 eV. Those forms are included, but a face, or a guest on a site, may have a lower one too. The changes in the rigid work and the traction depend far more on the guest's form, and on how it lies to the cut: with N in AlN, two equally low forms give the first as 0.0 and −1.0 eV. r²SCAN overstates ferromagnetic metals' moments, so PBEsol is the main method here.", "change_in_the_relaxed_work_eV_per_guest": {"PBEsol": 0.33, "r2SCAN": 0.3, "RPBE": 0.32, "r2SCAN+rVV10": 0.34}, "agreement_on_that_change": "The methods agree on the sign. They span 0.04 eV, or 12% of their mean size.", "change_in_the_relaxed_work_percent": {"PBEsol": 5.0, "r2SCAN": 5.3, "RPBE": 6.2, "r2SCAN+rVV10": 5.0}, "change_in_the_rigid_work_eV_per_guest": {"PBEsol": 0.33, "r2SCAN": 0.24, "RPBE": 0.33, "r2SCAN+rVV10": 0.28}, "change_in_the_peak_traction_percent": {"PBEsol": 5.9, "r2SCAN": 1.8, "RPBE": 6.9, "r2SCAN+rVV10": 1.8}, "agreement_on_the_traction's_change": "The methods agree on the sign. They span 5.1 percentage points, or 124% of their mean size.", "relaxed_work_of_separation_J_per_m2": {"with_guests": {"PBEsol": 5.32, "r2SCAN": 4.61, "RPBE": 4.03, "r2SCAN+rVV10": 5.33}, "clean": {"PBEsol": 5.07, "r2SCAN": 4.38, "RPBE": 3.8, "r2SCAN+rVV10": 5.07}}, "peak_traction_GPa": {"with_guests": {"PBEsol": 38.4, "r2SCAN": 35.3, "RPBE": 30.9, "r2SCAN+rVV10": 37.5}, "clean": {"PBEsol": 36.3, "r2SCAN": 34.7, "RPBE": 28.9, "r2SCAN+rVV10": 36.9}}, "cut": {"bonds_broken_in_the_cell": "12 Co–Co of 2.44 Å", "outermost_atoms": "4 Co on both faces", "gap_between_its_atomic_planes_ang": 1.98}, "perfect_crystal_PBEsol": {"space_group": "P6_3/mmc (194)", "conventional_cell_to_which_the_indices_refer": {"a_ang": 2.457, "c_ang": 3.969, "gamma": 120.0}, "atoms": [{"element": "Co", "neighbours_ang": "6 Co at 2.439, 6 Co at 2.457", "bader_charge_e": 0.0, "moment_muB": 1.64}]}, "guest_in_the_crystal_PBEsol": {"distance_from_the_cut's_middle_ang": 1.01, "neighbours_ang": "6 Co at 2.457, 6 Co at 2.483", "bader_charge_e": 0.14, "moment_muB": -0.33, "expansion_along_the_normal_on_the_coarser_mesh_ang": 0.07, "that_on_the_finer_mesh_estimated_from_its_remaining_stress_ang": 0.05, "starts_on_the_coarser_mesh": [{"start": "one of the search's", "ended": "as the one given"}], "structure": {"cell_ang": [[4.915, 0.0, 0.0], [2.457, 4.256, 0.0], [0.0, 0.0, 15.945]], "atoms_ang": ["Co -1.229 -0.726 1.029", "Co -1.229 0.709 2.995", "Co -1.229 -0.711 4.990", "Co -1.229 0.709 6.976", "Co -1.229 -0.711 8.961", "Co -1.229 0.709 10.956", "Co -1.229 -0.726 12.922", "Co 0.015 1.427 1.029", "Co -0.004 2.840 3.009", "Co 0.001 1.419 4.990", "Co 0.000 2.837 6.976", "Co 0.001 1.419 8.961", "Co -0.004 2.840 10.943", "Co 0.015 1.427 12.922", "Co 0.000 2.837 14.948", "Co 1.229 -0.709 1.004", "Co 1.229 0.705 3.009", "Co 1.229 -0.709 4.984", "Co 1.229 0.710 6.976", "Co 1.229 -0.709 8.968", "Co 1.229 0.705 10.943", "Co 1.229 -0.709 12.948", "Co 1.229 0.710 14.948", "Co 2.443 1.427 1.029", "Co 2.461 2.840 3.009", "Co 2.456 1.419 4.990", "Co 2.457 2.837 6.976", "Co 2.456 1.419 8.961", "Co 2.461 2.840 10.943", "Co 2.443 1.427 12.922", "Co 2.457 2.837 14.948", "Re -1.229 0.709 14.948"]}}, "guest_on_a_face_PBEsol": {"face": "upper", "height_over_the_host's_outermost_atom_ang": -0.03, "neighbours_ang": "3 Co at 2.427, 6 Co at 2.457", "bader_charge_e": 0.04, "moment_muB": -0.33, "work_function_eV": {"upper_face": 5.35, "lower_face": 5.14}, "moment_muB_per_cell": 47.0, "starts_on_the_coarser_mesh": [{"start": "one of the search's", "ended": "as the one given"}], "structure": {"cell_ang": [[4.915, 0.0, 0.0], [2.457, 4.256, 0.0], [0.0, 0.0, 26.4]], "atoms_ang": ["Co -1.229 -0.710 6.293", "Co -1.229 0.709 8.221", "Co -1.229 -0.710 10.234", "Co -1.229 0.709 12.203", "Co -1.229 -0.710 14.188", "Co -1.229 0.709 16.162", "Co -1.229 -0.724 18.148", "Co 0.000 1.418 6.293", "Co 0.000 2.837 8.221", "Co 0.000 1.419 10.234", "Co 0.000 2.837 12.203", "Co 0.000 1.418 14.188", "Co -0.004 2.839 16.159", "Co 0.013 1.426 18.148", "Co -0.005 2.840 20.133", "Co 1.229 -0.710 6.292", "Co 1.229 0.709 8.221", "Co 1.229 -0.710 10.231", "Co 1.229 0.709 12.203", "Co 1.229 -0.710 14.188", "Co 1.229 0.704 16.159", "Co 1.229 -0.710 18.177", "Co 1.229 0.703 20.133", "Co 2.457 1.418 6.293", "Co 2.457 2.837 8.221", "Co 2.457 1.419 10.234", "Co 2.457 2.837 12.203", "Co 2.457 1.418 14.188", "Co 2.461 2.839 16.159", "Co 2.444 1.426 18.148", "Co 2.462 2.840 20.133", "Re -1.229 0.709 20.106"]}}, "clean_slab_PBEsol": {"work_function_eV": 5.13, "moment_muB_per_cell": 51.3, "largest_move_from_the_crystal's_sites_ang": 0.04}, "rigid_opening_with_guests_PBEsol": {"columns": ["opening_ang", "energy_J_per_m2", "traction_GPa", "largest_moment_muB"], "rows": ["0 | 0.0 | 0.54 | 1.67", "0.25 | 0.463 | 30.6 | 1.74", "0.45 | 1.167 | 37.7 | 1.77", "0.54 | 1.512 | 38.4 | 1.77", "0.65 | 1.93 | 37.5 | 1.78", "0.9 | 2.815 | 32.3 | 1.78", "1.4 | 4.1 | 19.0 | 1.78", "2.2 | 5.037 | 6.05 | 1.77", "apart | 5.396 | – | 1.76"]}, "rigid_opening_clean_PBEsol": {"columns": ["opening_ang", "energy_J_per_m2", "traction_GPa", "largest_moment_muB"], "rows": ["0 | 0.0 | -0.28 | 1.64", "0.25 | 0.416 | 28.7 | 1.7", "0.45 | 1.076 | 35.7 | 1.74", "0.54 | 1.403 | 36.3 | 1.75", "0.65 | 1.801 | 35.6 | 1.76", "0.9 | 2.638 | 30.7 | 1.77", "1.4 | 3.866 | 18.5 | 1.77", "2.2 | 4.782 | 6.15 | 1.76", "apart | 5.146 | – | 1.75"]}, "run_times": ["PBEsol relaxation of the crystal, in VASP (2 atoms): 621 s on 16 vCPUs (AMD EPYC).", "a search of cuts and their faces on the learned potential PET-OMat (8 atoms): 59 s on 16 vCPUs (Intel Xeon).", "PBEsol relaxation of a slab, in VASP (8 atoms): 302 s on 16 vCPUs (AMD EPYC).", "PBEsol relaxation of a slab, from a shake, in VASP (8 atoms): 1,439 s on 16 vCPUs (AMD EPYC).", "a search of faces in a wider cell on the learned potential PET-OMat (32 atoms): 174 s on 16 vCPUs (AMD EPYC).", "PBEsol relaxation of a slab, in VASP, 2 runs (32 atoms): 1,550 to 5,553 s each on 32 vCPUs (AMD EPYC).", "PBEsol relaxation of a slab, from a shake, in VASP (32 atoms): 11,668 s on 32 vCPUs (AMD EPYC).", "a search of a guest's sites on the learned potential PET-OMat (32 atoms): 59 s on 16 vCPUs (Intel Xeon).", "PBEsol single point of the closed cell, in VASP, 3 runs (32 atoms): 885 to 1,198 s each on 32 vCPUs (AMD EPYC, Intel Xeon).", "PBEsol single point of a slab, in VASP, 4 runs (32 atoms): 1,635 to 3,088 s each on 32 vCPUs (AMD EPYC).", "PBEsol single point of a partly opened cut, in VASP, 14 runs (32 atoms): 1,065 to 2,169 s each on 32 vCPUs (AMD EPYC, Intel Xeon).", "r²SCAN relaxation of the crystal, in VASP (2 atoms): 538 s on 16 vCPUs (AMD EPYC).", "r²SCAN single point of the closed cell, in VASP, 2 runs (32 atoms): 1,432 to 2,592 s each on 32 vCPUs (AMD EPYC).", "r²SCAN single point of a slab, in VASP, 4 runs (32 atoms): 1,884 to 3,853 s each on 32 vCPUs (AMD EPYC, Intel Xeon).", "r²SCAN single point of a partly opened cut, in VASP, 2 runs (32 atoms): 2,912 to 2,935 s each on 32 vCPUs (AMD EPYC).", "RPBE relaxation of the crystal, in VASP (2 atoms): 219 s on 16 vCPUs (AMD EPYC).", "RPBE single point of the closed cell, in VASP, 2 runs (32 atoms): 1,320 to 2,916 s each on 32 vCPUs (AMD EPYC).", "RPBE single point of a slab, in VASP, 4 runs (32 atoms): 1,266 to 4,494 s each on 32 vCPUs (Intel Xeon).", "RPBE single point of a partly opened cut, in VASP, 2 runs (32 atoms): 1,412 to 2,513 s each on 32 vCPUs (AMD EPYC, Intel Xeon).", "r²SCAN+rVV10 single point of the closed cell, in VASP, 2 runs (32 atoms): 2,152 to 3,412 s each on 32 vCPUs (Intel Xeon).", "r²SCAN+rVV10 single point of a slab, in VASP, 4 runs (32 atoms): 2,270 to 3,975 s each on 32 vCPUs (AMD EPYC, Intel Xeon).", "r²SCAN+rVV10 single point of a partly opened cut, in VASP, 2 runs (32 atoms): 3,077 to 3,358 s each on 32 vCPUs (AMD EPYC).", "PBEsol relaxation of the crystal with its guest, in VASP (32 atoms): 2,360 s on 32 vCPUs (AMD EPYC)."]}